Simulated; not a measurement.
{"material": "amorphous As₅₃Te₂₉.₆Se₁₇.₄", "family": "chalcogenide glasses", "design": {"Ge": 0, "As": 53, "Sb": 0, "Si": 0, "Ga": 0, "chalcogens": {"Te": 63, "Se": 37}}, "nominal_atomic_percent": {"As": 53, "Te": 29.61, "Se": 17.39}, "method": "One small cell of this glass, which a learned potential quenched from the melt. r²SCAN-D3 in the DFT code relaxed the atoms without spin, in a cell whose volume the potential had set, and HSE06 was run on the result. A gap lies between a cell's highest filled and lowest empty levels at Γ. The gap without tail states leaves about four orbitals per hundred atoms out of each band. The formation energy is from the elements' crystals, with no correction. The quench is many orders of magnitude faster than any real melt's, and the glass has no hydrogen or pores, so a deposited film may be denser or lighter. This composition may crystallise or unmix when it is really melted. In tests r²SCAN-D3 lowered the potential's resting cells by 20 to 75 meV/atom, so the potential's structures are approximate.", "check_against_measurements": "None of these values has been checked against measurements.", "atoms_in_the_cell": {"As": 42, "Se": 14, "Te": 23}, "shows_crystalline_order": false, "formation_energy_ev_per_atom": 0.078, "r2scan_gap_ev": 0.644, "r2scan_gap_without_tail_states_ev": 1.184, "hse06_gap_ev": 0.908, "hse06_gap_without_tail_states_ev": 1.557, "relaxation": {"converged": true, "steps": 19, "energy_change_ev": -2.46, "largest_force_left_ev_per_angstrom": 0.054}, "structure_from_the_learned_potential": {"cubic_cell_side_angstrom": 13.454, "positions_angstrom": {"As": [[7.003, 4.251, 12.506], [1.842, 11.351, 5.024], [0.783, 11.627, 2.779], [10.783, 10.694, 2.619], [4.282, 12.619, 10.927], [8.245, 12.18, 6.208], [0.046, 6.999, 12.287], [0.363, 5.769, 4.524], [8.868, 0.721, 3.129], [12.208, 4.231, 5.67], [12.594, 5.739, 0.762], [9.138, 13.216, 9.343], [4.889, 6.331, 6.193], [2.962, 10.791, 8.314], [11.56, 7.112, 10.679], [8.525, 9.085, 9.958], [1.211, 4.358, 0.697], [7.437, 0.661, 12.57], [2.703, 13.163, 9.056], [11.47, 3.852, 13.031], [3.554, 1.242, 4.523], [10.965, 2.738, 8.752], [8.221, 2.415, 6.205], [9.549, 0.582, 0.656], [6.407, 6.743, 12.374], [5.58, 9.634, 4.715], [0.669, 4.461, 10.381], [3.217, 4.481, 10.524], [12.092, 12.568, 3.603], [2.837, 5.391, 7.287], [0.771, 12.6, 10.519], [10.296, 6.594, 3.332], [9.114, 6.516, 1.118], [4.962, 4.026, 0.441], [3.604, 8.396, 5.618], [6.93, 7.034, 2.201], [12.387, 12.582, 7.695], [0.707, 2.77, 2.584], [2.265, 4.284, 5.145], [4.156, 5.435, 3.958], [0.247, 2.933, 12.342], [10.982, 11.535, 9.507]], "Se": [[10.534, 4.963, 11.105], [7.362, 9.362, 1.758], [2.793, 1.566, 2.287], [3.773, 3.461, 8.395], [4.239, 6.268, 13.342], [4.432, 10.321, 10.191], [3.056, 7.522, 3.432], [7.855, 12.216, 11.152], [8.235, 11.911, 3.764], [10.197, 9.621, 8.29], [10.002, 8.556, 11.827], [10.653, 1.179, 10.583], [6.723, 0.573, 6.47], [8.501, 4.188, 0.967]], "Te": [[10.551, 3.992, 3.637], [6.442, 1.567, 2.565], [13.159, 9.2, 2.421], [0.709, 10.141, 9.521], [11.273, 6.251, 7.12], [5.612, 6.815, 9.847], [3.735, 2.474, 12.119], [13.393, 9.488, 13.097], [8.013, 6.9, 4.592], [0.279, 7.47, 6.556], [10.316, 11.597, 0.208], [8.155, 6.636, 8.832], [4.239, 11.941, 4.062], [6.036, 9.861, 13.102], [2.291, 12.347, 12.621], [5.938, 12.838, 0.827], [11.803, 10.916, 5.774], [10.722, 1.084, 6.642], [12.604, 1.065, 1.297], [0.265, 2.604, 8.597], [7.99, 3.398, 8.58], [6.521, 10.3, 7.032], [1.385, 0.42, 5.774]]}}, "structure_relaxed_by_dft": {"cubic_cell_side_angstrom": 13.454, "positions_angstrom": {"As": [[6.969, 4.271, 12.776], [1.004, 10.922, 5.397], [0.552, 11.608, 3.062], [10.571, 10.961, 2.532], [4.196, 12.561, 10.893], [8.285, 12.386, 6.035], [0.183, 6.769, 12.304], [0.798, 5.178, 4.018], [8.514, 0.976, 3.012], [12.573, 4.066, 5.478], [12.69, 5.654, 0.865], [9.023, 0.268, 9.506], [5.102, 6.368, 6.185], [3.145, 10.386, 8.409], [11.702, 7.015, 10.78], [8.588, 9.095, 10.473], [1.196, 4.067, 0.75], [7.008, 0.755, 12.751], [2.719, 12.813, 8.854], [11.531, 3.835, 13.136], [3.618, 0.435, 4.323], [11.224, 2.851, 8.917], [8.105, 2.666, 6.777], [9.16, 0.9, 0.591], [6.196, 6.688, 12.582], [5.727, 9.832, 4.536], [0.602, 4.415, 10.346], [3.119, 4.539, 10.432], [11.9, 12.834, 3.515], [2.945, 5.447, 7.13], [0.721, 12.267, 10.246], [10.606, 6.564, 3.268], [9.2, 6.493, 1.181], [4.776, 3.886, 0.432], [3.914, 8.511, 5.605], [7.286, 7.588, 2.33], [12.109, 12.606, 7.882], [0.609, 2.403, 2.583], [2.776, 4.127, 5.052], [4.46, 5.571, 3.881], [0.211, 2.874, 12.248], [10.711, 11.693, 9.607]], "Se": [[10.446, 5.025, 11.368], [7.862, 9.62, 1.15], [2.824, 1.413, 2.239], [3.74, 3.496, 8.363], [4.025, 6.187, 0.02], [4.688, 10.256, 10.264], [3.194, 7.644, 3.426], [7.702, 12.554, 11.154], [8.074, 12.086, 3.584], [9.699, 9.864, 8.473], [10.465, 8.727, 11.938], [10.937, 1.221, 10.702], [6.745, 0.673, 6.604], [8.115, 4.352, 1.471]], "Te": [[10.609, 3.989, 3.725], [6.067, 1.829, 2.642], [12.862, 9.386, 2.018], [0.863, 9.661, 9.616], [12.004, 6.304, 6.761], [5.627, 6.545, 9.985], [3.708, 2.474, 11.888], [0.689, 9.325, 12.889], [8.606, 7.708, 4.607], [0.719, 7.455, 5.371], [10.195, 11.972, 0.124], [8.262, 6.755, 9.319], [3.75, 11.339, 3.41], [5.723, 10.031, 13.272], [2.115, 12.468, 12.512], [5.465, 12.67, 0.83], [11.87, 10.769, 6.068], [10.55, 1.314, 6.811], [12.522, 0.686, 1.247], [0.412, 2.514, 8.544], [7.782, 2.92, 9.271], [6.342, 10.747, 6.846], [1.174, 0.138, 5.496]]}}, "run_times": ["a learned potential's quench at 0.5 K/ps in LAMMPS, 4 melts to a run, 4 runs (400 atoms): 6,664 to 7,097 s each on 4 vCPUs (AMD EPYC).", "a learned potential's quench of 6 small cells in LAMMPS (80 atoms): 244 s on 4 vCPUs (AMD EPYC).", "r²SCAN-D3 relaxation, 6 runs (79 to 80 atoms): 168 to 362 s each on 16 vCPUs (AMD EPYC).", "r²SCAN-D3 single point, 6 runs (79 to 80 atoms): 10 to 21 s each on 16 vCPUs (AMD EPYC, Intel Xeon).", "HSE06 single point, 6 runs (79 to 80 atoms): 39 to 60 s each on 16 vCPUs (AMD EPYC, Intel Xeon)."]}